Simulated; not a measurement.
{"material": "amorphous Sr₃₉Al₃₃Sc₁₉Si₉ oxide", "family": "silicate, aluminate and oxynitride glasses", "design": {"Al": 33, "Mg": 0, "Sr": 39, "La": 0, "Y": 0, "Sc": 19, "Ta": 0, "Ti": 0, "nitrogen": 0}, "nominal_atomic_percent": {"Sr": 16.6, "Al": 14.04, "Sc": 8.09, "Si": 3.83, "O": 57.45}, "method": "One small cell of this glass, which a learned potential quenched from the melt. r²SCAN in the DFT code relaxed the atoms without spin, in a cell whose volume the potential had set, and HSE06 was run on the result. A gap lies between a cell's highest filled and lowest empty levels at Γ, so tail and defect states count. The formation energy is from the elements' crystals and O₂ and N₂ molecules, with no correction. The quench is many orders of magnitude faster than any real melt's, and the glass has no hydrogen or pores, so a deposited film may be denser or lighter. This composition may crystallise or unmix when it is really melted.", "check_against_measurements": "None of these values has been checked against measurements.", "atoms_in_the_cell": {"Al": 11, "O": 46, "Sc": 7, "Si": 3, "Sr": 13}, "shows_crystalline_order": false, "formation_energy_ev_per_atom": -3.272, "r2scan_gap_ev": 3.851, "hse06_gap_ev": 4.918, "relaxation": {"converged": true, "steps": 6, "energy_change_ev": -0.094, "largest_force_left_ev_per_angstrom": 0.023}, "structure_from_the_learned_potential": {"cubic_cell_side_angstrom": 10.541, "positions_angstrom": {"Al": [[9.984, 2.97, 8.307], [0.123, 5.797, 3.182], [4.947, 1.916, 5.159], [2.461, 9.869, 2.623], [9.903, 10.24, 8.393], [8.105, 10.369, 0.445], [0.863, 5.393, 7.395], [5.842, 7.312, 6.032], [10.208, 3.608, 5.342], [0.847, 10.232, 0.241], [7.591, 2.988, 10.471]], "O": [[2.322, 6.423, 7.276], [8.403, 8.962, 1.592], [1.223, 9.117, 1.588], [6.9, 4.231, 0.992], [4.601, 7.946, 4.934], [6.746, 8.801, 6.458], [9.883, 10.131, 3.929], [2.072, 3.248, 1.272], [4.178, 3.512, 8.109], [7.595, 2.202, 3.719], [0.977, 3.897, 8.369], [8.441, 9.763, 9.261], [9.857, 9.886, 6.68], [1.887, 5.63, 3.0], [2.245, 9.469, 4.29], [0.39, 2.027, 4.978], [7.562, 1.563, 0.96], [9.112, 3.507, 9.748], [2.261, 0.79, 10.539], [4.746, 0.994, 8.777], [10.506, 1.326, 8.375], [3.354, 1.373, 5.64], [2.186, 6.412, 9.758], [10.411, 7.247, 4.182], [7.224, 6.418, 9.969], [5.51, 0.432, 4.273], [6.298, 9.898, 0.416], [9.89, 0.403, 0.664], [6.631, 2.941, 9.002], [9.164, 3.371, 6.764], [4.966, 3.099, 3.859], [9.769, 4.323, 3.725], [4.351, 1.684, 1.231], [5.93, 2.136, 6.625], [3.928, 9.355, 1.884], [5.94, 6.469, 1.919], [9.945, 6.294, 7.872], [2.465, 9.53, 6.927], [7.09, 6.18, 5.497], [2.125, 1.063, 2.578], [5.236, 6.524, 7.524], [0.939, 4.757, 5.74], [3.829, 8.765, 9.56], [4.791, 5.511, 10.334], [10.101, 6.478, 1.651], [0.635, 9.285, 9.291]], "Sc": [[2.274, 8.182, 8.51], [0.699, 0.029, 5.318], [3.857, 9.832, 5.509], [10.026, 8.575, 2.65], [3.807, 5.504, 8.563], [4.447, 10.397, 0.048], [6.04, 1.764, 2.61]], "Si": [[6.241, 5.687, 0.518], [5.363, 2.371, 8.176], [2.732, 1.815, 1.24]], "Sr": [[3.327, 6.954, 1.225], [0.676, 4.749, 0.163], [2.43, 3.368, 3.906], [2.29, 7.004, 4.97], [7.485, 4.992, 7.759], [9.014, 7.664, 6.062], [7.072, 4.696, 3.588], [6.21, 8.523, 8.852], [9.393, 7.473, 10.119], [7.781, 0.605, 5.66], [9.731, 1.783, 2.659], [6.14, 8.715, 2.712], [2.398, 1.647, 7.979]]}}, "structure_relaxed_by_dft": {"cubic_cell_side_angstrom": 10.541, "positions_angstrom": {"Al": [[9.981, 2.987, 8.323], [0.124, 5.805, 3.167], [4.952, 1.908, 5.16], [2.462, 9.866, 2.622], [9.906, 10.244, 8.404], [8.106, 10.363, 0.45], [0.856, 5.397, 7.399], [5.85, 7.349, 6.024], [10.207, 3.61, 5.342], [0.85, 10.233, 0.247], [7.593, 2.976, 10.466]], "O": [[2.324, 6.428, 7.292], [8.397, 8.952, 1.608], [1.216, 9.115, 1.594], [6.902, 4.216, 0.991], [4.587, 7.991, 4.961], [6.788, 8.804, 6.471], [9.808, 10.136, 3.947], [2.09, 3.237, 1.287], [4.197, 3.524, 8.056], [7.606, 2.201, 3.729], [0.973, 3.908, 8.382], [8.442, 9.749, 9.269], [9.864, 9.882, 6.689], [1.883, 5.635, 2.996], [2.174, 9.469, 4.287], [0.363, 2.017, 4.971], [7.573, 1.555, 0.967], [9.12, 3.519, 9.771], [2.267, 0.777, 0.014], [4.73, 1.007, 8.777], [10.491, 1.335, 8.38], [3.366, 1.372, 5.661], [2.188, 6.42, 9.772], [10.399, 7.256, 4.161], [7.242, 6.381, 9.94], [5.524, 0.439, 4.249], [6.291, 9.898, 0.427], [9.893, 0.395, 0.672], [6.633, 2.935, 8.992], [9.173, 3.406, 6.774], [4.967, 3.108, 3.875], [9.774, 4.326, 3.724], [4.358, 1.662, 1.249], [5.94, 2.113, 6.62], [3.93, 9.343, 1.896], [5.963, 6.471, 1.884], [9.932, 6.296, 7.859], [2.462, 9.511, 6.928], [7.078, 6.209, 5.455], [2.137, 1.062, 2.596], [5.242, 6.549, 7.52], [0.952, 4.751, 5.74], [3.837, 8.761, 9.571], [4.811, 5.497, 10.3], [10.086, 6.463, 1.636], [0.635, 9.28, 9.3]], "Sc": [[2.278, 8.177, 8.538], [0.635, 0.032, 5.294], [3.782, 9.846, 5.501], [10.024, 8.586, 2.64], [3.826, 5.509, 8.545], [4.455, 10.4, 0.057], [6.053, 1.777, 2.639]], "Si": [[6.255, 5.666, 0.495], [5.363, 2.367, 8.164], [2.742, 1.8, 1.252]], "Sr": [[3.358, 6.933, 1.214], [0.715, 4.74, 0.177], [2.436, 3.376, 3.901], [2.3, 6.997, 4.979], [7.463, 4.994, 7.734], [9.02, 7.673, 6.046], [7.115, 4.72, 3.565], [6.215, 8.512, 8.861], [9.387, 7.433, 10.116], [7.78, 0.589, 5.672], [9.701, 1.799, 2.642], [6.123, 8.717, 2.728], [2.403, 1.664, 7.979]]}}, "run_times": ["a learned potential's quench at 7 K/ps in LAMMPS, 4 melts to a run, 4 runs (397 to 400 atoms): 3,093 to 3,905 s each on 4 vCPUs (AMD EPYC).", "a learned potential's quench of 6 small cells in LAMMPS (80 atoms): 188 s on 4 vCPUs (AMD EPYC).", "r²SCAN relaxation, 6 runs (80 to 82 atoms): 29 to 87 s each on 16 vCPUs (AMD EPYC, Intel Xeon).", "r²SCAN single point, 6 runs (80 to 82 atoms): 7 to 13 s each on 16 vCPUs (Intel Xeon).", "HSE06 single point, 6 runs (80 to 82 atoms): 30 to 61 s each on 16 vCPUs (Intel Xeon)."]}